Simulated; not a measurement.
{"formula": "Y2Ni4AgGe3", "space_group": "P-4m2", "property": "Bader charges", "method": {"name": "r²SCAN, with Bader's analysis of the density", "program": "our DFT code", "known_error": "In our tests on over 100 crystals, our DFT code's and VASP's mean charges of an element differed by 0.01 e in the median, and by about 0.3 e at most, in perchlorates, where our DFT code's match a calculation with all the electrons."}, "notes": ["Sites are numbered by element in the order of the structure's list, and are given only where an element's atoms differ by 0.05 e or more.", "A Bader charge is not an oxidation state: in a salt it's usually smaller, and in an alloy it also counts how the atoms share the space.", "Our own script averages the atoms' charges, and gives any maximum of the density on a bond between two like atoms of a non-metal or metalloid to those atoms.", "Electrons between the atoms, as in an electride, count as an atom's unless the density has a maximum there."], "structure": {"cell": {"a": 4.091, "c": 9.683}, "sites": [["Y", "2g", 0, 0.5, 0.244], ["Ni", "1a", 0, 0, 0], ["Ni", "1b", 0.5, 0.5, 0], ["Ni", "2g", 0, 0.5, 0.6399], ["Ag", "1c", 0.5, 0.5, 0.5], ["Ge", "1d", 0, 0, 0.5], ["Ge", "2g", 0, 0.5, 0.8755]], "relaxed_in": "r²SCAN", "starting_structure": "a guess, made by putting other elements into a known structure and scaling its cell"}, "values": {"mean_charges_e": {"Y": 1.78, "Ni": -0.46, "Ag": -0.4, "Ge": -0.44}, "charges_of_unlike_sites_e": {"Ni1": -0.39, "Ni2": -0.4, "Ni3": -0.53, "Ge1": -0.39, "Ge2": -0.46}, "mean_basin_volumes_Å3": {"Y": 15.2, "Ni": 14.8, "Ag": 18.1, "Ge": 18.2}}, "ground_state": {"method": "r²SCAN", "program": "our DFT code", "energy_above_hull_meV_per_atom": 70, "magnetic_order": "none"}, "run_times": {"this_property": ["Our DFT code, r²SCAN single point with Bader charges (10 atoms, 576 k-points): 49 s on 4 vCPUs (AMD EPYC)."]}}